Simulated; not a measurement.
{"formula": "PaO2Cl", "space_group": "Cmcm", "property": "effective masses", "method": {"name": "r²SCAN+rVV10 without spin–orbit coupling or phonons, as the bare bands' conductivity masses, averaged over each edge's carriers at 300 K", "program": "The DFT code and BoltzTraP2 26.3.1"}, "notes": ["The layers lie in the ac plane.", "A carrier's mass is the harmonic mean over directions.", "The distance to the next band is the least at one k-point, among the states within 0.1 eV of the edge.", "Values are capped at 50 mₑ. A heavier mass is only rough, and the interpolation's noise can make it far too light.", "In reality an actinide's 5f bands are much changed by spin–orbit coupling and by correlation, which are left out, so the figures for any edge that is made of them are only a rough guide.", "Coordinates of k are in the reciprocal axes of the conventional cell.", "The remaining notes are on the crystal's structure and ground state.", "Few compounds of Pa have been made, so a missing competing phase is likelier than usual.", "Where empty 5f levels set the gap, that in r²SCAN+rVV10 can be far narrower than a hybrid functional's, and we haven't tested it against measurement.", "With spin–orbit coupling a gap in r²SCAN+rVV10 is usually too narrow, so it needn't be nearer the real one than the gap without."], "caution": "Some of these results are doubtful; see the notes after them.", "structure": {"cell": {"a": 4.166, "b": 18.718, "c": 4.006}, "sites": [["Pa", "4c", 0, 0.0855, 0.25], ["O", "4c", 0, 0.5863, 0.25], ["O", "4c", 0, 0.962, 0.25], ["Cl", "4c", 0, 0.8076, 0.25]], "relaxed_in": "r²SCAN+rVV10", "starting_structure": "a guess, made by putting other elements into another crystal's structure, and relaxing or resizing it with learned potentials"}, "values": {"electron_mass_mₑ": 16, "electron_masses_by_direction_mₑ": {"along c": 8.1, "along a": 15, "along b": "over 50"}, "electron_mass_within_layers_mₑ": 10, "electron_density_of_states_mass_mₑ": 19, "effective_density_of_conduction_states_at_300_K_per_cm3": 2e+21, "conduction_bottom_at": "zone-boundary point k = (0.5, 0.5, 0)", "distance_to_the_next_conduction_band_eV": 0.0, "hole_mass_mₑ": 1.0, "hole_masses_by_direction_mₑ": {"along c": 0.5, "along b": 1.4, "along a": 3.5}, "hole_mass_within_layers_mₑ": 0.88, "hole_density_of_states_mass_mₑ": 1.2, "effective_density_of_valence_states_at_300_K_per_cm3": 3.4e+19, "valence_top_at": "Γ", "distance_to_the_next_valence_band_eV": 0.01}, "ground_state": {"method": "r²SCAN+rVV10", "program": "dft", "energy_above_hull_meV_per_atom": 0, "magnetic_order": "none"}, "notes_on_the_results": {"notes": ["Electrons, whose edge lies at the zone-boundary point k = (0.5, 0.5, 0): 8.06 mₑ along c, 14.7 along a and 1200 along b, with a harmonic mean of 15.5. Within the layers the mass runs from 8.06 mₑ along c to 14.7 along a, with a harmonic mean of 10.4. Their density-of-states mass, with all bands and valleys, is 18.5 mₑ. At the edge's own wavevector, the next band lies 0.01 eV higher. Among the states within 0.1 eV of the edge, that vertical distance falls to zero."], "on_the_method": {"known_error": "We have no test on bands as narrow as its electrons', whose masses depend strongly on the functional, and whose real carriers often hop as small polarons."}}, "run_times": {"this_property": ["r²SCAN+rVV10 single point with band energies, 3 runs (8 atoms, 60 k-points): from 6 s (bands at 1 k-point) to 9 s (bands at 70 k-points) on 4 vCPUs (AMD EPYC), summing to 23 s.", "r²SCAN+rVV10 single point with band energies, 4 runs (8 atoms, 60 k-points): from 8 s (bands at 264 k-points) to 10 s (bands at 320 k-points) on 16 vCPUs (AMD EPYC), summing to 37 s.", "BoltzTraP2, band interpolation and Boltzmann transport (8 atoms, 12 bands, 633 irreducible k-points): 41 s on 4 vCPUs (Intel Xeon).", "Together these used 14 vCPU-minutes."]}}